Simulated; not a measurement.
{"material": "Fddd TiSi₂(111) on F-43m AgI(110)", "family": "metals on semiconductors and insulators", "design": {"substrate": "AgI", "film": "TiSi2", "fit": 1}, "method": "One abrupt interface between two stoichiometric slabs in vacuum, at 0 K, with the film strained to the substrate. Indices are on the axes of each space group's standard setting. Each crystal was relaxed beforehand in r²SCAN+rVV10 in VASP. The learned potential PET-MAD ranked its faces and endings, and with D3 chose the arrangement, and but for magnetic metals and some other magnets set the film's thinning and inner displacements and each slab's far face, which DFT holds as they are. r²SCAN+rVV10 in our DFT code (PAW, 480 eV, dipole correction) relaxed up to 6 Å on each side of the interface, and the same atoms of each slab alone, for up to three pairs of endings. The values are those of the pair with the highest work of separation less the cost of its two cuts, which is the potential's less what the bare slabs gain in DFT. Band edges are those of the unstrained bulk crystals in HSE06, plus any spin–orbit shift from r²SCAN in VASP, lined up by the atoms' potentials in each slab's middle, and followed to the interface along any field there.", "check_against_measurements": {"summary": "The barriers were compared with published measurements on 249 pairs, whatever face was measured and with a pair's two barriers related by its measured gap, and were 0.45 eV off for electrons and 0.53 for holes (root mean square), with the largest misses on wide gaps. Their differences between two substrates under one metal beat predicting none, though for electrons only narrowly without the gaps of over 5 eV, but those between two metals on one substrate didn't: they were 0.44 eV off against 0.38, though 70% of those measured at 0.2 eV or more had the right sign. The works were compared with those of 62 pairs, mostly from liquid drops on ceramics or glass and then raised by 28% (the median by which the solid metals' calculated surface energies exceed their liquids' measured surface tensions), and were 0.76 J/m² too high on average, most of all on nitrides, SiC and diamond, and their differences were worse than predicting none (1.04 against 0.54 J/m²). The dipole is unchecked. Where two metals' barriers were calculated to differ by 0.65 eV or more, the measured difference was typically a third of that, so a ranking of metals is the calculation's, and may not hold in real contacts. The 25 electron barriers that were calculated at 0.6 eV or less, with 1.5 eV or more for holes, were 0.5 eV too low on average. About a fifth of the library was added after this comparison: most of its magnets, ordered alloys and semimetals, every crystal of over 24 atoms, and those with Pr, Nd or a noble gas. Eleven electron barriers with those metals, seven of them Cr's, were then 0.77 eV off, or 0.43 without Cr on BN, which was 2.2 eV too low. Three more were stopped unfinished.", "properties": {"electron barrier": {"bar": "missed, with an error in a change of substrate of 0.63 eV, against a bar of 0.40 and 1.31 for predicting no change", "least_change_taken_as_resolved": "0.65 eV"}, "hole barrier": {"bar": "missed, with an error in a change of substrate of 0.80 eV, against a bar of 0.40 and 1.71 for predicting no change", "least_change_taken_as_resolved": "0.8 eV"}}, "failed": {"a barrier's change between two metals on one substrate": "an error of 0.44 eV, against a bar of 0.40 and 0.38 for predicting no change", "work of separation": "an error in a change of 1.04 J/m², against a bar of 0.45 and 0.54 for predicting no change"}}, "known_limit": "Against measurements of liquid metals on crystals with a gap, this method's works of separation did worse than predicting no change. They are those of ideal, clean faces, and can be many times the measured ones, above all on diamond, SiC and nitrides. Our DFT code often warns that a k-mesh, which is shifted off Γ, lacks the crystal's symmetry. For 107 bulk crystals with that warning, the HSE06 gaps were within 0.1 eV of VASP's. Its effect on the slabs is untested.", "warnings": ["Nothing tests how far the two crystals would react in time, or whether this interface could be grown. Other faces, endings or oxygen contents can give very different values."], "caution": "Some of these results are doubtful; see the notes after them.", "substrate": {"formula": "AgI", "space_group": "F-43m", "lattice_lengths_A": [6.512, 6.512, 6.512], "face": "(110)", "cells_in_the_ending": 1, "outer_planes_before_relaxing": "AgI, AgI at 2.3 Å", "on_the_relaxed_bare_face": "each element's outermost atom lies at a depth of 0.0 Å for I and 1.3 Å for Ag", "hse06_gap_eV": 2.28, "r2scan_rvv10_gap_without_spin_orbit_coupling_eV": 1.75, "spin_orbit_coupling_included": true, "bare_ionisation_energy_eV": 6.19, "bare_electron_affinity_eV": 3.91}, "film": {"formula": "TiSi2", "space_group": "Fddd", "lattice_lengths_A": [4.777, 8.226, 8.508], "face": "(111)", "cells_in_the_ending": 1, "outer_planes_before_relaxing": "Si, Si at 0.9 Å, Ti at 1.3 Å, Ti at 2.2 Å (the cut goes through a plane of Si₂, and leaves it partly filled, with Si)", "on_the_relaxed_bare_face": "each element's outermost atom lies at a depth of 0.0 Å for Si and 1.0 Å for Ti", "note": "The lattice lengths are the unstrained crystal's, and the bare levels the strained film's.", "bare_work_function_eV": 4.59}, "fit": "4 cells of TiSi₂(111) on 3 of AgI(110), with [1-10] along [1-10], in 90.0 Å² and 144 atoms; the film is strained by +3.3% and −3.2% in the plane and −0.1% along its normal", "values": {"electron_barrier_eV": 0.93, "hole_barrier_eV": 1.35, "work_of_separation_J_per_m2": 0.63, "shortest_distance_across_A": 2.56, "interface_dipole_eV": -0.25}, "standard_errors": {}, "definitions": {"electron_barrier_eV": "The substrate's conduction edge less the Fermi level.", "hole_barrier_eV": "The Fermi level less the substrate's valence edge.", "work_of_separation_J_per_m2": "The energy to part the interface into two relaxed slabs, with the film still strained.", "shortest_distance_across_A": "The shortest distance between an atom of the substrate and one of the film.", "interface_dipole_eV": "How far joining raises the film's levels against the substrate's, from where a common vacuum level puts them."}, "search": ["the learned potential PET-MAD, with D3's dispersion, relaxed 32 placings, and has a work of separation of 0.73 J/m² for this one", "AgI ends, before relaxing and in one cell of its face, in AgI, AgI at 2.3 Å", "TiSi₂ ends, before relaxing and in one cell of its face, in Si, Si at 0.9 Å, Ti at 1.3 Å, Ti at 2.2 Å (the cut goes through a plane of Si₂, and leaves it partly filled, with Si)"], "other_endings": [], "bonding": "shortest distance across 2.56 Å (Si–Ag, the film's atom first); contacts within 1.17 times their covalent radii and 0.7 Å of both atoms' shortest: Si–Ag 7.8 per nm² at 2.56–2.78 Å, Si–I 2.2 per nm² at 2.72–2.90 Å, Ti–Ag 5.6 per nm² at 2.81–3.14 Å, Ti–I 2.2 per nm² at 3.18–3.24 Å", "structure": {"cell_A": [[4.605, 0.0, 0.0], [0.0, 19.537, 0.0], [0.0, 0.0, 46.08]], "symbols": "Ag I Ag I Ag I Ag I Ag I Ag I Ag I Ag I Ag I Ag I Ag I Ag I Ag I Ag I Ag I Ag I Ag I Ag I Ag I Ag I Ag I Ag I Ag I Ag I Si Si Ti Ti Si Si Si Si Ti Ti Si Si Si Si Ti Ti Si Si Si Si Ti Ti Si Si Si Si Ti Ti Si Si Si Si Ti Ti Si Si Si Si Ti Ti Si Si Si Si Ti Ti Si Si Si Si Ti Ti Si Si Si Si Ti Ti Si Si Si Si Ti Ti Si Si Si Si Ti Ti Si Si Si Si Ti Ti Si Si Si Si Ti Ti Si Si Si Si Ti Ti Si Si Si Si Ti Ti Si Si", "substrate_atoms": 48, "positions_from_the_learned_potential_A": [[1.87, 2.56, 8.44], [4.21, 1.72, 7.11], [0.27, 0.2, 9.33], [2.48, 5.03, 9.61], [2.3, 3.26, 11.81], [0.0, 1.63, 11.81], [0.0, 0.0, 14.11], [2.3, 4.88, 14.11], [2.3, 3.26, 16.42], [0.0, 1.63, 16.42], [0.0, 0.0, 18.72], [2.3, 4.88, 18.72], [1.88, 3.12, 20.88], [4.2, 1.57, 21.07], [3.95, 19.53, 23.57], [2.0, 5.07, 22.97], [1.87, 9.07, 8.44], [4.21, 8.23, 7.11], [0.27, 6.71, 9.33], [2.48, 11.54, 9.61], [2.3, 9.77, 11.81], [0.0, 8.14, 11.81], [0.0, 6.51, 14.11], [2.3, 11.4, 14.11], [2.3, 9.77, 16.42], [0.0, 8.14, 16.42], [0.0, 6.51, 18.72], [2.3, 11.4, 18.72], [2.19, 9.54, 20.8], [4.48, 8.0, 21.27], [0.12, 8.24, 24.18], [2.11, 11.42, 22.95], [1.87, 15.58, 8.44], [4.21, 14.74, 7.11], [0.27, 13.23, 9.33], [2.48, 18.06, 9.61], [2.3, 16.28, 11.81], [0.0, 14.65, 11.81], [0.0, 13.02, 14.11], [2.3, 17.91, 14.11], [2.3, 16.28, 16.42], [0.0, 14.65, 16.42], [0.0, 13.02, 18.72], [2.3, 17.91, 18.72], [2.27, 15.92, 20.72], [4.54, 14.4, 21.24], [0.61, 14.15, 24.06], [1.7, 18.04, 22.53], [0.16, 13.93, 38.97], [2.57, 16.86, 38.33], [3.65, 19.23, 38.02], [0.2, 16.28, 37.2], [1.36, 18.61, 36.62], [2.53, 15.69, 35.85], [3.6, 17.99, 35.63], [0.15, 15.16, 34.64], [1.34, 17.42, 34.33], [3.65, 19.37, 33.42], [3.67, 16.78, 33.09], [1.37, 18.76, 32.15], [1.3, 16.19, 31.91], [3.61, 18.17, 30.96], [3.62, 15.57, 30.64], [1.33, 17.51, 29.72], [1.37, 14.9, 29.43], [3.68, 16.94, 28.43], [0.12, 19.25, 28.24], [1.32, 16.28, 27.41], [2.45, 18.64, 26.89], [3.67, 15.72, 26.04], [0.07, 18.13, 25.74], [1.45, 16.38, 24.98], [1.31, 18.81, 38.97], [3.72, 2.21, 38.33], [0.19, 4.58, 38.02], [1.36, 1.63, 37.2], [2.51, 3.96, 36.62], [3.68, 1.04, 35.85], [0.15, 3.34, 35.63], [1.3, 0.51, 34.64], [2.49, 2.77, 34.33], [0.2, 4.71, 33.42], [0.21, 2.13, 33.09], [2.52, 4.1, 32.15], [2.45, 1.53, 31.91], [0.15, 3.51, 30.96], [0.17, 0.92, 30.64], [2.48, 2.87, 29.74], [2.51, 0.24, 29.44], [0.23, 2.31, 28.45], [1.27, 4.63, 28.23], [2.47, 1.65, 27.44], [3.61, 4.0, 26.89], [0.17, 1.07, 26.1], [1.27, 3.36, 25.9], [2.49, 1.48, 25.05], [2.46, 4.16, 38.97], [0.27, 7.1, 38.33], [1.35, 9.46, 38.02], [2.51, 6.51, 37.2], [3.66, 8.84, 36.62], [0.23, 5.93, 35.85], [1.3, 8.22, 35.63], [2.45, 5.4, 34.64], [3.64, 7.65, 34.33], [1.35, 9.6, 33.42], [1.36, 7.01, 33.09], [3.67, 8.99, 32.15], [3.6, 6.42, 31.91], [1.3, 8.4, 30.96], [1.32, 5.81, 30.64], [3.63, 7.75, 29.73], [3.66, 5.14, 29.41], [1.37, 7.2, 28.44], [2.43, 9.49, 28.23], [3.62, 6.58, 27.41], [0.17, 8.92, 26.92], [1.26, 5.89, 25.97], [2.46, 8.16, 25.8], [3.56, 6.06, 25.02], [3.62, 9.05, 38.97], [1.42, 11.98, 38.33], [2.5, 14.35, 38.02], [3.66, 11.4, 37.2], [0.21, 13.73, 36.62], [1.38, 10.81, 35.85], [2.45, 13.11, 35.63], [3.6, 10.28, 34.64], [0.19, 12.54, 34.33], [2.5, 14.48, 33.42], [2.51, 11.9, 33.09], [0.22, 13.87, 32.15], [0.15, 11.3, 31.91], [2.46, 13.28, 30.96], [2.47, 10.69, 30.64], [0.18, 12.64, 29.74], [0.22, 10.01, 29.45], [2.53, 12.07, 28.46], [3.58, 14.37, 28.22], [0.17, 11.45, 27.51], [1.33, 13.72, 26.91], [2.56, 10.75, 25.98], [3.6, 13.17, 25.85], [0.28, 11.25, 25.19]], "relaxed_positions_A": [[1.87, 2.56, 8.44], [4.21, 1.72, 7.11], [0.27, 0.2, 9.33], [2.48, 5.03, 9.61], [2.3, 3.26, 11.81], [0.0, 1.63, 11.81], [0.0, 0.0, 14.11], [2.3, 4.88, 14.11], [2.3, 3.26, 16.42], [0.0, 1.63, 16.42], [0.0, 0.0, 18.72], [2.3, 4.88, 18.72], [1.97, 3.12, 20.91], [4.29, 1.59, 21.04], [4.02, 19.55, 23.59], [2.02, 5.12, 22.93], [1.87, 9.07, 8.44], [4.21, 8.23, 7.11], [0.27, 6.71, 9.33], [2.48, 11.54, 9.61], [2.3, 9.77, 11.81], [0.0, 8.14, 11.81], [0.0, 6.51, 14.11], [2.3, 11.4, 14.11], [2.3, 9.77, 16.42], [0.0, 8.14, 16.42], [0.0, 6.51, 18.72], [2.3, 11.4, 18.72], [2.18, 9.48, 20.77], [4.47, 7.98, 21.25], [0.16, 8.22, 24.22], [2.09, 11.36, 22.92], [1.87, 15.58, 8.44], [4.21, 14.74, 7.11], [0.27, 13.23, 9.33], [2.48, 18.06, 9.61], [2.3, 16.28, 11.81], [0.0, 14.65, 11.81], [0.0, 13.02, 14.11], [2.3, 17.91, 14.11], [2.3, 16.28, 16.42], [0.0, 14.65, 16.42], [0.0, 13.02, 18.72], [2.3, 17.91, 18.72], [2.3, 15.9, 20.73], [4.56, 14.4, 21.22], [0.57, 14.19, 24.07], [1.79, 18.06, 22.5], [0.15, 13.98, 39.04], [2.56, 16.92, 38.4], [3.64, 19.28, 38.08], [0.2, 16.33, 37.26], [1.35, 18.66, 36.68], [2.52, 15.75, 35.91], [3.59, 18.04, 35.69], [0.14, 15.22, 34.7], [1.33, 17.47, 34.39], [3.64, 19.42, 33.48], [3.66, 16.83, 33.16], [1.36, 18.81, 32.21], [1.29, 16.24, 31.98], [3.6, 18.22, 31.02], [3.62, 15.63, 30.7], [1.32, 17.54, 29.77], [1.34, 14.94, 29.48], [3.68, 16.96, 28.48], [0.11, 19.25, 28.28], [1.33, 16.28, 27.43], [2.42, 18.62, 26.92], [3.66, 15.72, 26.1], [0.06, 18.12, 25.75], [1.5, 16.41, 25.01], [1.31, 18.87, 39.04], [3.72, 2.26, 38.4], [0.19, 4.63, 38.08], [1.35, 1.68, 37.26], [2.5, 4.01, 36.68], [3.68, 1.09, 35.91], [0.14, 3.39, 35.69], [1.29, 0.56, 34.7], [2.48, 2.82, 34.39], [0.19, 4.77, 33.48], [0.21, 2.18, 33.16], [2.52, 4.15, 32.21], [2.44, 1.59, 31.98], [0.15, 3.57, 31.02], [0.16, 0.97, 30.7], [2.46, 2.91, 29.78], [2.48, 0.3, 29.49], [0.2, 2.32, 28.5], [1.26, 4.63, 28.26], [2.48, 1.64, 27.44], [3.58, 3.99, 26.9], [0.15, 1.06, 26.12], [1.25, 3.34, 25.93], [2.49, 1.45, 25.05], [2.46, 4.21, 39.04], [0.26, 7.15, 38.4], [1.34, 9.52, 38.08], [2.5, 6.57, 37.26], [3.65, 8.9, 36.68], [0.22, 5.98, 35.91], [1.29, 8.27, 35.69], [2.44, 5.45, 34.7], [3.64, 7.71, 34.39], [1.34, 9.65, 33.48], [1.36, 7.06, 33.16], [3.67, 9.04, 32.21], [3.6, 6.47, 31.98], [1.3, 8.45, 31.02], [1.32, 5.86, 30.7], [3.62, 7.77, 29.76], [3.63, 5.18, 29.47], [1.36, 7.21, 28.49], [2.43, 9.5, 28.26], [3.62, 6.59, 27.41], [0.15, 8.92, 26.95], [1.26, 5.87, 25.99], [2.47, 8.15, 25.75], [3.55, 6.01, 25.0], [3.61, 9.1, 39.04], [1.41, 12.03, 38.4], [2.49, 14.4, 38.08], [3.65, 11.45, 37.26], [0.2, 13.78, 36.68], [1.37, 10.86, 35.91], [2.44, 13.16, 35.69], [3.59, 10.33, 34.7], [0.18, 12.59, 34.39], [2.49, 14.53, 33.48], [2.51, 11.95, 33.16], [0.21, 13.92, 32.21], [0.14, 11.35, 31.98], [2.45, 13.33, 31.02], [2.47, 10.74, 30.7], [0.18, 12.66, 29.78], [0.19, 10.04, 29.5], [2.52, 12.08, 28.49], [3.59, 14.37, 28.26], [0.17, 11.45, 27.53], [1.3, 13.73, 26.91], [2.56, 10.72, 26.0], [3.56, 13.17, 25.82], [0.3, 11.31, 25.2]], "largest_force_eV_per_A": 0.023}, "notes_on_the_results": {"warnings": ["The joined cell has rearranged, moving an atom of Ag in AgI by 1.9 Å and an atom of Si in TiSi₂ by 1.4 Å, and another search could end elsewhere.", "The crystals have begun to react or mix, and the values include that. These atoms have lost at least half of their shortest bonds to their own crystal, and are bonded to the other: 1 I of AgI (from Ag to Si) and 1 Ag of AgI (from I to Si).", "Alone, the slab of AgI has rearranged, moving an atom of Ag by 1.5 Å. Its bare levels are that slab's, and the work is measured against it."]}, "run_times": ["structure search with the learned potential PET-MAD and D3 (144 atoms): 213 s on 16 vCPUs (Intel Xeon).", "r²SCAN+rVV10 potentials and edges of a bulk crystal in our DFT code (2 atoms): 6 s on 16 vCPUs (AMD EPYC).", "HSE06 band edges of a bulk crystal in our DFT code (2 atoms): 8 s on 16 vCPUs (AMD EPYC).", "r²SCAN+rVV10 relaxation of a slab in our DFT code, 3 runs (48 to 144 atoms): 73 to 695 s each on 16 vCPUs (AMD EPYC).", "r²SCAN+rVV10 single point of a slab in our DFT code, 3 runs (48 to 144 atoms): 76 to 492 s each on 16 vCPUs (AMD EPYC)."]}